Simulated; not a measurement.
{"subject": "Diffusion of the Si interstitial along the coincidence interface of C54 TiSi2(001) with bcc Ta(110)", "series": ["Interstitials diffusing along the coincidence interface of C54 TiSi2(001) with bcc Ta(110), in which the moving element changes", "Diffusion of the Si interstitial along interfaces of TiSi2 (C54), in which the liner or cap changes"], "method": "Plane-wave PAW r²SCAN, at a cutoff of 360 eV, with no spin–orbit coupling, zero-point energy, tunnelling or entropy. The periodic cell has 168 sites and one defect, 8.2 Å from its images. Its size is fixed, as are the atoms at its second interface, 13.0 Å away through the TiSi2 and 9.3 Å on the other side. The perfect crystal's cell has 96 sites, and meshes that are about as dense. A learned potential proposed the defect's forms and the hops between them, some of several atoms at once, from 4.5 Å into the TiSi2, where heights are negative, to 1.0 Å beyond the interface. An optimiser of ours then relaxed on r²SCAN's forces the forms that might be lowest, and the forms and saddles of the lowest routes, aiming at 0.03 eV/Å, on 3 k-points and with a Gaussian smearing of 0.25 eV. Those runs had no spin. Hops in which atoms pass from site to site in a ring round the cell, or that take an antisite about half its width from the rest of the defect, were left out. Each relaxed hop was traced from end to end, in steps that move no atom by more than about 1 Å, so a short one may have no points but its ends and its top. No frequencies were calculated. Each energy is a single point on 22 k-points, with a search for lower electronic states, extrapolated from a smearing of 0.15 eV. There the program solves a few k-points and interpolates to the rest, and the search's trials take a coarser mesh. The other methods are such single points on r²SCAN's deciding structures, on 22 k-points, scaled to their own volume of TiSi2: PBEsol (330 eV, lengths × 0.996) and RPBE (330 eV, lengths × 1.0114). Lengths, charges and moments are r²SCAN's. A route is a chain of hops that carries the defect on without end, at least partly along the named direction, and its migration barrier is its highest point over that defect's lowest form. Forms with Si on the other element's site, beside an extra atom of that, were sought too, and a barrier counts from one if it's lowest. Hops to them weren't sought systematically, though any that turned up count, and that atom wasn't followed away. The clean interface has the crystal's composition, and a strongly bound defect may mean that a real one doesn't. Each migration barrier counts from the lowest state in its own cell, so where the interface binds the mover it can have a higher one than the crystal and still carry more.", "known_errors": "In random cases without a gap, a second search, twice as hard and on another potential, changed the easiest direction's value by 0.03 eV on average (2% of the mean value), and by over 0.1 eV in 4 of 32, and the other direction's by 0.02 eV on average (1% of the mean value), and by over 0.1 eV in 3 of 32. In tests, mostly of metals' grain boundaries, a new search in a cell of about twice the area changed the easiest direction's value by 0.15 eV on average (8% of the mean value), and by over 0.1 eV in 7 of 12, and the other direction's by 0.13 eV on average (6% of the mean value), and by over 0.1 eV in 3 of 11. One ordered boundary or interface at 0 K isn't a real one, which is more disordered and has many routes.", "lab_check": "This sort missed its lab check, of activation energies along wires' interfaces. Differences between liners or caps were off by 0.39 eV, or 128% of their measured size. Real liners and caps are often amorphous, and ours are crystals.", "clean_interface": {"method": "r²SCAN", "surface_cells_of_wire_and_partner": [6, 15], "angle_between_their_shortest_lattice_vectors_deg": 10.7, "wire_strain_percent": 0, "partner_principal_strains_percent": [1.6, 0.2], "wire_thickness_A": 13.0, "partner_thickness_A": 9.3, "wire_atoms_in_a_full_layer": 18, "wire_atoms_added_at_the_interface": 0, "wires_outer_layers": [{"atoms": 18, "spacing_from_the_partners_first_layer_A": 2.25}], "pairs_across_the_interface": {"Si-Ta": {"shortest_A": 2.52, "within_3.37_A": {"pairs_per_nm2": 28.8, "mean_A": 2.77}}, "Ti-Ta": {"shortest_A": 2.63, "within_3.96_A": {"pairs_per_nm2": 22.9, "mean_A": 3.26}}}, "work_of_separation_J_m2": 3.99, "work_of_adhesion_against_a_perfect_face_J_m2": 3.99, "work_of_parting_one_layer_within_the_wire_J_m2": 2.99, "found_by": "learned potentials' searches over translations and the number of the wire's formula units, with the lowest forms relaxed in r²SCAN. The orientation and termination were chosen, and the interface was kept sharp."}, "doubts": ["Some of these results are doubtful; see the notes after them."], "in_the_perfect_crystal": [{"defect": "the Si interstitial", "searched": {"PET-MAD": {"starts": 142, "forms": 4, "paths": 186}, "r²SCAN": {"forms": 3, "paths": 1, "further_tops_looked_at": 4}}, "forms": [{"form": "A", "atoms_between_sites": ["Si", "Si"], "Si_atom_farthest_off_a_site": {"neighbours_A": {"Si": [2.24, 2.25, 2.26, 2.4], "Ti": [2.47, 2.6, 2.63, 2.73]}, "next_atom_beyond_those_A": 3.02, "Voronoi_volume_A3": 12.3, "from_the_nearest_Si_site_A": 1.22, "Bader_charge_e": -0.82}, "host_atoms_well_off_their_sites": 2, "over_the_lowest_form_eV": {"r²SCAN": 0.0}}, {"form": "B", "atoms_between_sites": ["Si", "Si", "Si"], "Si_atom_farthest_off_a_site": {"neighbours_A": {"Si": [2.25, 2.25, 2.27, 2.28], "Ti": [2.56, 2.56, 2.75, 2.77, 2.78]}, "next_atom_beyond_those_A": 3.68, "Voronoi_volume_A3": 12.1, "from_the_nearest_Si_site_A": 1.55, "Bader_charge_e": -0.78}, "host_atoms_well_off_their_sites": 3, "over_the_lowest_form_eV": {"r²SCAN": 0.06}}, {"form": "C", "atoms_between_sites": ["Si"], "Si_atom_farthest_off_a_site": {"neighbours_A": {"Si": [2.19, 2.19, 2.24, 2.26], "Ti": [2.56, 2.58, 2.64, 2.64]}, "next_atom_beyond_those_A": 3.05, "Voronoi_volume_A3": 11.4, "from_the_nearest_Si_site_A": 1.68}, "host_atoms_well_off_their_sites": 1, "over_the_lowest_form_eV": {"r²SCAN": 0.15}}], "main_hops": [{"hop": 1, "between_forms": ["A", "A"], "atoms_that_move_A": [["Si", 1.11], ["Si", 1.11]], "Si_at_the_top": {"neighbours_A": {"Si": [2.25, 2.27, 2.32, 2.55], "Ti": [2.45, 2.55, 2.63, 2.67]}, "next_atom_beyond_those_A": 3.11, "Voronoi_volume_A3": 12.7, "Bader_charge_e": -0.74}, "top_over_its_two_ends_eV": {"r²SCAN": [0.06, 0.06]}, "top_over_the_lowest_form_eV": {"r²SCAN": 0.06}}], "lowest_route_in_any_direction": {"hops_in_a_repeat": 2, "repeat_A": 4.78, "highest_hop": 1, "migration_barrier_eV": {"r²SCAN": 0.06, "PBEsol": 0.1, "RPBE": 0.08}}}], "at_the_interface": [{"defect": "the Si interstitial", "searched": {"PET-MAD": {"starts": 396, "forms": 52, "paths": 652}, "r²SCAN": {"forms": 13, "paths": 10, "further_tops_looked_at": 22}}, "forms": [{"form": "A", "atoms_between_sites": ["Si", "Si", "Si", "Ti"], "Si_atom_farthest_off_a_site": {"height_A": -1.08, "neighbours_A": {"Si": [2.4, 2.64, 2.76, 2.82, 3.09], "Ti": [2.64, 2.67], "Ta": [2.69, 2.7, 2.78]}, "next_atom_beyond_those_A": 3.57, "Voronoi_volume_A3": 15.7, "from_the_nearest_Si_site_A": 2.01, "Bader_charge_e": -0.69}, "host_atoms_well_off_their_sites": 4, "over_the_lowest_form_eV": {"r²SCAN": 0.0}}, {"form": "B", "atoms_between_sites": ["Si", "Si", "Ti"], "Si_atom_farthest_off_a_site": {"height_A": -1.22, "neighbours_A": {"Si": [2.31, 2.46, 2.54, 2.61], "Ti": [2.34, 2.5], "Ta": [2.77, 2.86]}, "next_atom_beyond_those_A": 2.99, "Voronoi_volume_A3": 13.6, "from_the_nearest_Si_site_A": 2.01, "Bader_charge_e": -0.67}, "host_atoms_well_off_their_sites": 3, "over_the_lowest_form_eV": {"r²SCAN": 0.02}}, {"form": "C", "atoms_between_sites": ["Si", "Si"], "Si_atom_farthest_off_a_site": {"height_A": -1.72, "neighbours_A": {"Si": [2.27, 2.27, 2.32, 2.44, 2.63], "Ti": [2.73, 2.84, 2.9], "Ta": [2.79]}, "next_atom_beyond_those_A": 3.38, "Voronoi_volume_A3": 13.4, "from_the_nearest_Si_site_A": 1.68, "Bader_charge_e": -0.54}, "host_atoms_well_off_their_sites": 1, "over_the_lowest_form_eV": {"r²SCAN": 0.04}}, {"form": "D", "atoms_between_sites": ["Si", "Si", "Ti"], "Si_atom_farthest_off_a_site": {"height_A": -1.55, "neighbours_A": {"Si": [2.29, 2.31, 2.39, 2.47, 2.5], "Ti": [2.55]}, "next_atom_beyond_those_A": 2.87, "Voronoi_volume_A3": 13.5, "from_the_nearest_Si_site_A": 2.05, "Bader_charge_e": -0.5}, "host_atoms_well_off_their_sites": 3, "over_the_lowest_form_eV": {"r²SCAN": 0.09}}, {"form": "E", "atoms_between_sites": ["Si", "Si"], "Si_atom_farthest_off_a_site": {"height_A": -1.49, "neighbours_A": {"Si": [2.28, 2.3, 2.4, 2.48, 2.51], "Ti": [2.54]}, "next_atom_beyond_those_A": 2.87, "Voronoi_volume_A3": 13.5, "from_the_nearest_Si_site_A": 1.47, "Bader_charge_e": -0.52}, "host_atoms_well_off_their_sites": 2, "over_the_lowest_form_eV": {"r²SCAN": 0.17}}, {"form": "F", "atoms_between_sites": ["Si", "Si"], "Si_atom_farthest_off_a_site": {"height_A": -1.78, "neighbours_A": {"Si": [2.24, 2.32, 2.35, 2.36], "Ti": [2.53, 2.71, 2.71, 2.8]}, "next_atom_beyond_those_A": 2.93, "Voronoi_volume_A3": 12.7, "from_the_nearest_Si_site_A": 1.59}, "host_atoms_well_off_their_sites": 2, "over_the_lowest_form_eV": {"r²SCAN": 0.27}}, {"form": "G", "atoms_between_sites": ["Si", "Si", "Si", "Ti"], "Si_atom_farthest_off_a_site": {"height_A": -0.81, "neighbours_A": {"Si": [2.24, 2.31, 2.69], "Ti": [2.43, 2.59], "Ta": [2.58, 2.75, 2.77]}, "next_atom_beyond_those_A": 3.09, "Voronoi_volume_A3": 13.7, "from_the_nearest_Si_site_A": 1.29}, "host_atoms_well_off_their_sites": 4, "over_the_lowest_form_eV": {"r²SCAN": 0.32}}, {"form": "H", "atoms_between_sites": ["Si", "Si", "Ti"], "Si_atom_farthest_off_a_site": {"height_A": -0.85, "neighbours_A": {"Si": [2.4, 2.46, 2.79], "Ti": [2.48, 2.66], "Ta": [2.54, 2.67, 2.75]}, "next_atom_beyond_those_A": 3.26, "Voronoi_volume_A3": 14.9, "from_the_nearest_Si_site_A": 2.05, "Bader_charge_e": -0.77}, "host_atoms_well_off_their_sites": 3, "over_the_lowest_form_eV": {"r²SCAN": 0.44}}, {"form": "I", "atoms_between_sites": ["Si", "Si", "Si", "Si", "Ti"], "Si_atom_farthest_off_a_site": {"height_A": -0.96, "neighbours_A": {"Si": [2.24, 2.36], "Ta": [2.42], "Ti": [2.46, 2.51]}, "next_atom_beyond_those_A": 2.82, "Voronoi_volume_A3": 13.6, "from_the_nearest_Si_site_A": 1.54, "Bader_charge_e": -0.79}, "host_atoms_well_off_their_sites": 4, "over_the_lowest_form_eV": {"r²SCAN": 0.56}}, {"form": "J", "atoms_between_sites": ["Si", "Si", "Si", "Ti"], "Si_atom_farthest_off_a_site": {"height_A": -1.66, "neighbours_A": {"Si": [2.28, 2.29, 2.3, 2.49], "Ti": [2.51, 2.64, 2.7], "Ta": [2.83]}, "next_atom_beyond_those_A": 3.06, "Voronoi_volume_A3": 13.1, "from_the_nearest_Si_site_A": 1.64, "Bader_charge_e": -0.78}, "host_atoms_well_off_their_sites": 4, "over_the_lowest_form_eV": {"r²SCAN": 0.67}}, {"form": "K", "atoms_between_sites": ["Si", "Si", "Si"], "Si_atom_farthest_off_a_site": {"height_A": -2.66, "neighbours_A": {"Si": [2.31, 2.32, 2.37, 2.39], "Ti": [2.59, 2.61, 2.61, 2.63, 2.75]}, "next_atom_beyond_those_A": 3.61, "Voronoi_volume_A3": 12.8, "from_the_nearest_Si_site_A": 1.45, "Bader_charge_e": -0.78}, "host_atoms_well_off_their_sites": 3, "over_the_lowest_form_eV": {"r²SCAN": 0.73}}], "main_hops": [{"hop": 1, "between_forms": ["C", "J"], "atoms_that_move_A": [["Si", 1.66], ["Ti", 1.51], ["Si", 1.15]], "Si_at_the_top": {"height_A": -1.21, "neighbours_A": {"Ta": [2.52], "Si": [2.55, 2.59, 2.78, 2.83, 2.88], "Ti": [2.58, 2.73, 2.86]}, "next_atom_beyond_those_A": 3.3, "Voronoi_volume_A3": 15.7, "Bader_charge_e": -0.52}, "top_over_its_two_ends_eV": {"r²SCAN": [0.64, 0.01]}, "top_over_the_lowest_form_eV": {"r²SCAN": 0.68}}, {"hop": 2, "between_forms": ["J", "I"], "atoms_that_move_A": [["Si", 1.96], ["Si", 1.18]], "Si_at_the_top": {"height_A": -1.49, "neighbours_A": {"Si": [2.22, 2.3, 2.58, 2.61], "Ti": [2.48, 2.55], "Ta": [2.7]}, "next_atom_beyond_those_A": 2.96, "Voronoi_volume_A3": 13.4}, "top_over_its_two_ends_eV": {"r²SCAN": [0.13, 0.23]}, "top_over_the_lowest_form_eV": {"r²SCAN": 0.8}}, {"hop": 3, "between_forms": ["K", "C"], "atoms_that_move_A": [["Si", 1.97], ["Si", 1.83], ["Si", 1.46], ["Si", 0.96]], "Si_at_the_top": {"height_A": -2.53, "neighbours_A": {"Si": [2.27, 2.28, 2.37, 2.63], "Ti": [2.51, 2.61, 2.65, 2.91]}, "next_atom_beyond_those_A": 3.32, "Voronoi_volume_A3": 13.8, "Bader_charge_e": -0.49}, "top_over_its_two_ends_eV": {"r²SCAN": [0.27, 0.96]}, "top_over_the_lowest_form_eV": {"r²SCAN": 1.0}}, {"hop": 4, "between_forms": ["K", "F"], "atoms_that_move_A": [["Si", 1.98], ["Si", 1.92], ["Si", 1.6], ["Si", 1.12]], "Si_at_the_top": {"height_A": -3.9, "neighbours_A": {"Si": [2.28, 2.31, 2.34, 2.35], "Ti": [2.51, 2.55, 2.67, 2.79, 2.85]}, "next_atom_beyond_those_A": 3.61, "Voronoi_volume_A3": 12.7, "Bader_charge_e": -0.7}, "top_over_its_two_ends_eV": {"r²SCAN": [0.3, 0.76]}, "top_over_the_lowest_form_eV": {"r²SCAN": 1.03}}], "lowest_route_along_[110]": {"highest_hop": 4, "migration_barrier_eV": {"r²SCAN": 1.03, "PBEsol": 1.15, "RPBE": 1.12}}, "lowest_route_along_the_normal_to_[110]": {"highest_hop": 4, "migration_barrier_eV": {"r²SCAN": 1.03, "PBEsol": 1.15, "RPBE": 1.12}}}], "result": {"in the perfect crystal": {"migration_barrier_eV": {"r²SCAN": 0.06, "PBEsol": 0.1, "RPBE": 0.08}}, "along [110]": {"migration_barrier_eV": {"r²SCAN": 1.03, "PBEsol": 1.15, "RPBE": 1.12}}, "along the normal to [110]": {"migration_barrier_eV": {"r²SCAN": 1.03, "PBEsol": 1.15, "RPBE": 1.12}}, "segregation_energy_eV_negative_if_bound": {"r²SCAN": -1.77, "PBEsol": -1.89, "RPBE": -1.81}, "easiest_top_over_the_lowest_state_in_the_perfect_crystal_eV": {"r²SCAN": -0.74, "PBEsol": -0.74, "RPBE": -0.69}, "easiest_direction_less_the_perfect_crystal_eV": {"r²SCAN": 0.97, "PBEsol": 1.06, "RPBE": 1.03}, "agreement": "The methods agree on the sign. In r²SCAN, PBEsol and RPBE the migration barrier is higher along the interface. They span 0.09 eV, or 8% of the largest.", "with_the_segregation_energy_counted": {"about": "That difference plus the segregation energy is the change in the activation energy of the flux that this defect carries, while it's dilute and in equilibrium with the perfect crystal. A strongly bound one soon fills its sites, and then gains less. Another defect may carry more.", "easiest_direction_less_the_perfect_crystal_eV": {"r²SCAN": -0.8, "PBEsol": -0.84, "RPBE": -0.78}, "agreement": "The methods agree on the sign. In r²SCAN, PBEsol and RPBE that flux has a lower activation energy along the interface. They span 0.06 eV, or 7% of the largest."}, "log10_rates": {"about": "The common logarithm of (kT/h) exp(−E/kT), per second, with that migration barrier as E. The prefactor is assumed, and entropies and correlation are left out, so it may be off by a few powers of ten. It's for a defect that is already there.", "at_100_C": {"easiest direction": {"r²SCAN": -1.0, "PBEsol": -2.6, "RPBE": -2.2, "spread": 1.6}, "perfect crystal": {"r²SCAN": 12.1, "PBEsol": 11.5, "RPBE": 11.8, "spread": 0.6}}, "at_400_C": {"easiest direction": {"r²SCAN": 5.4, "PBEsol": 4.5, "RPBE": 4.8, "spread": 0.9}, "perfect crystal": {"r²SCAN": 12.7, "PBEsol": 12.4, "RPBE": 12.5, "spread": 0.3}}}}, "structures": {"of": "the Si interstitial, at the interface, relaxed in r²SCAN", "cell_A": [[7.1153, 4.1324, 0.0], [-7.2, 12.3972, 0.0], [-0.6965, -0.1469, 22.2986]], "interface_at_z_A": 11.15, "symbols": "Ti Ti Ti Ti Ti Ti Ta Ta Ta Ta Ta Ta Ta Ta Ta Ta Ta Ta Ta Ta Ta Si Si Si Si Si Si Si Si Si Si Si Si Ti Ti Ti Ti Ti Ti Ti Ti Ti Ti Ti Ti Ti Ti Ti Ti Ti Ti Ti Ti Ti Ti Ti Ti Ti Ti Ti Ti Ti Ti Ta Ta Ta Ta Ta Ta Ta Ta Ta Ta Ta Ta Ta Ta Ta Ta Ta Ta Ta Ta Ta Ta Ta Ta Ta Ta Ta Ta Ta Ta Ta Ta Ta Ta Ta Ta Ta Ta Ta Ta Ta Ta Ta Ta Ta Si Si Si Si Si Si Si Si Si Si Si Si Si Si Si Si Si Si Si Si Si Si Si Si Si Si Si Si Si Si Si Si Si Si Si Si Si Si Si Si Si Si Si Si Si Si Si Si Si Si Si Si Si Si Si Si Si Si Si Si Si", "lowest_form_A": [[-0.28, 0.28, 21.6], [-2.76, 4.61, 21.6], [-5.12, 8.64, 21.68], [2.04, 4.51, 21.45], [-0.44, 8.49, 21.57], [-2.7, 12.93, 21.56], [0.56, 1.54, 19.22], [-5.24, 11.35, 19.42], [-3.63, 8.83, 19.3], [-2.12, 6.43, 19.22], [-0.77, 4.05, 19.29], [4.84, 4.96, 19.28], [-1.02, 14.98, 19.21], [0.49, 12.58, 19.29], [2.1, 10.06, 19.42], [3.51, 7.47, 19.22], [-3.79, 14.38, 19.24], [-2.35, 11.87, 19.16], [-0.79, 9.54, 19.17], [0.66, 7.02, 19.24], [2.04, 4.51, 18.84], [-0.08, 14.17, 21.45], [-5.1, 11.43, 21.92], [4.36, 6.06, 21.52], [-0.28, 2.97, 21.53], [1.97, 9.99, 21.92], [-3.04, 7.26, 21.47], [2.06, 1.67, 21.46], [4.44, 3.23, 21.32], [-0.37, 5.79, 21.33], [2.01, 7.35, 21.45], [-2.85, 10.27, 21.32], [-0.29, 11.15, 21.32], [-0.87, 15.0, 1.3], [3.9, 6.74, 1.38], [1.44, 10.87, 1.53], [1.58, 2.56, 1.38], [-0.85, 6.71, 1.31], [-3.15, 10.83, 1.52], [-5.56, 10.84, 3.6], [-0.8, 2.58, 3.5], [-3.2, 6.72, 3.58], [3.96, 2.6, 3.5], [1.56, 6.7, 3.47], [-0.82, 10.86, 3.54], [0.34, 12.9, 5.66], [5.13, 4.65, 5.59], [2.78, 8.79, 5.71], [-4.42, 12.9, 5.68], [0.4, 4.64, 5.57], [-1.98, 8.77, 5.74], [-4.21, 8.74, 7.88], [0.4, 0.5, 7.84], [-1.98, 4.58, 7.78], [-2.02, 12.92, 7.85], [2.6, 4.65, 7.76], [0.47, 8.8, 7.95], [1.58, 10.99, 10.02], [-0.87, 14.99, 9.85], [3.83, 6.4, 9.9], [-3.12, 11.14, 9.97], [1.48, 2.37, 9.9], [-2.75, 6.48, 9.99], [-1.65, 13.48, 12.31], [-0.26, 11.05, 12.34], [1.08, 8.6, 12.17], [2.68, 6.24, 12.5], [4.15, 3.56, 12.08], [-4.47, 12.96, 12.26], [-3.06, 10.42, 12.54], [-1.67, 7.97, 12.29], [-0.25, 5.54, 12.07], [1.28, 3.09, 12.52], [-5.88, 9.91, 12.11], [-4.51, 7.4, 12.55], [-3.21, 4.93, 12.3], [-1.53, 2.47, 12.27], [-7.28, 12.4, 12.29], [-0.94, 15.01, 14.59], [0.51, 12.54, 14.64], [1.9, 10.02, 14.7], [3.44, 7.62, 14.67], [4.84, 5.08, 14.55], [-3.76, 14.46, 14.57], [-2.35, 12.0, 14.67], [-0.91, 9.48, 14.66], [0.52, 7.03, 14.54], [2.0, 4.55, 14.62], [-5.21, 11.4, 14.62], [-3.77, 8.94, 14.74], [-2.31, 6.45, 14.63], [-0.86, 4.01, 14.57], [0.56, 1.46, 14.64], [-7.33, 12.36, 16.9], [-5.88, 9.9, 16.98], [-4.44, 7.41, 17.0], [-2.96, 4.94, 16.92], [-1.53, 2.45, 16.92], [4.16, 3.54, 16.87], [-1.64, 13.49, 16.89], [-0.15, 11.02, 16.94], [1.29, 8.55, 16.94], [2.75, 6.08, 16.86], [-4.49, 12.88, 16.93], [-3.05, 10.44, 16.95], [-1.55, 7.95, 16.92], [-0.14, 5.51, 16.87], [1.27, 2.96, 16.86], [1.47, 13.58, 1.48], [-5.64, 12.24, 1.51], [6.25, 5.35, 1.35], [-0.77, 3.96, 1.36], [3.92, 9.45, 1.51], [-3.19, 8.12, 1.47], [-3.26, 13.58, 1.38], [3.99, 3.98, 1.28], [1.5, 5.32, 1.28], [1.54, 8.11, 1.37], [-0.92, 9.45, 1.37], [-0.79, 12.26, 1.35], [1.6, 12.25, 3.61], [-3.23, 9.44, 3.63], [6.37, 3.97, 3.47], [1.59, 1.21, 3.55], [3.96, 8.09, 3.56], [-0.86, 5.33, 3.48], [-3.17, 12.26, 3.58], [-0.86, 13.6, 3.48], [1.61, 3.98, 3.46], [3.9, 5.31, 3.47], [-0.81, 8.12, 3.49], [1.52, 9.42, 3.58], [-4.38, 7.38, 5.73], [-4.34, 10.16, 5.74], [-6.84, 11.56, 5.62], [0.44, 1.86, 5.62], [-2.01, 3.23, 5.64], [-1.92, 6.05, 5.67], [-2.05, 11.5, 5.71], [-2.02, 14.24, 5.6], [2.72, 3.24, 5.63], [2.79, 6.03, 5.6], [0.34, 7.48, 5.58], [0.43, 10.18, 5.71], [2.86, 10.18, 7.88], [-1.87, 7.32, 7.83], [0.32, 14.36, 7.66], [-4.42, 11.53, 7.85], [5.14, 6.01, 7.77], [0.29, 3.13, 7.68], [-1.89, 10.2, 7.93], [0.38, 11.53, 7.82], [2.8, 1.9, 7.81], [5.2, 3.2, 7.62], [0.42, 6.2, 7.6], [2.7, 7.32, 7.79], [-4.56, 4.49, 9.91], [-3.68, 8.75, 10.56], [-5.72, 9.56, 9.6], [-5.64, 12.09, 10.12], [6.1, 5.21, 10.07], [-1.78, 4.15, 10.35], [-0.85, 9.69, 10.22], [-0.68, 12.37, 10.1], [-3.24, 13.78, 10.12], [4.05, 3.8, 9.53], [2.12, 4.72, 10.65], [-0.26, 7.36, 10.07], [0.17, 4.84, 9.41]], "top_of_the_easiest_route_A": [[-0.28, 0.28, 21.6], [-2.76, 4.61, 21.6], [-5.12, 8.64, 21.68], [2.04, 4.51, 21.45], [-0.44, 8.49, 21.57], [-2.7, 12.93, 21.56], [0.56, 1.54, 19.22], [-5.24, 11.35, 19.42], [-3.63, 8.83, 19.3], [-2.12, 6.43, 19.22], [-0.77, 4.05, 19.29], [4.84, 4.96, 19.28], [-1.02, 14.98, 19.21], [0.49, 12.58, 19.29], [2.1, 10.06, 19.42], [3.51, 7.47, 19.22], [-3.79, 14.38, 19.24], [-2.35, 11.87, 19.16], [-0.79, 9.54, 19.17], [0.66, 7.02, 19.24], [2.04, 4.51, 18.84], [-0.08, 14.17, 21.45], [-5.1, 11.43, 21.92], [4.36, 6.06, 21.52], [-0.28, 2.97, 21.53], [1.97, 9.99, 21.92], [-3.04, 7.26, 21.47], [2.06, 1.67, 21.46], [4.44, 3.23, 21.32], [-0.37, 5.79, 21.33], [2.01, 7.35, 21.45], [-2.85, 10.27, 21.32], [-0.29, 11.15, 21.32], [-0.88, 15.01, 1.31], [3.89, 6.75, 1.39], [1.42, 10.87, 1.51], [1.57, 2.57, 1.39], [-0.86, 6.7, 1.32], [-3.17, 10.84, 1.53], [-5.63, 10.85, 3.57], [-0.86, 2.61, 3.52], [-3.21, 6.72, 3.6], [3.93, 2.6, 3.49], [1.53, 6.71, 3.46], [-0.87, 10.86, 3.52], [0.29, 12.91, 5.64], [5.08, 4.69, 5.66], [2.7, 8.8, 5.7], [-4.47, 12.94, 5.74], [0.34, 4.6, 5.66], [-2.02, 8.77, 5.74], [-4.28, 8.74, 7.8], [0.28, 0.43, 7.85], [-2.21, 4.68, 8.03], [-1.99, 12.91, 7.85], [2.58, 4.79, 7.8], [0.36, 8.86, 7.78], [1.58, 11.07, 9.96], [-0.87, 15.0, 9.85], [3.79, 6.55, 9.99], [-3.17, 11.14, 9.93], [1.43, 2.34, 9.91], [0.55, 6.99, 9.84], [-1.61, 13.44, 12.32], [-0.15, 10.99, 12.29], [1.32, 8.57, 12.18], [2.7, 6.11, 12.5], [4.17, 3.6, 12.12], [-4.43, 12.88, 12.31], [-2.99, 10.32, 12.45], [-1.45, 7.95, 12.29], [-0.14, 5.51, 12.28], [1.33, 3.07, 12.48], [-5.84, 9.81, 12.13], [-4.32, 7.3, 12.41], [-2.97, 4.83, 12.22], [-1.5, 2.39, 12.34], [-7.26, 12.35, 12.31], [-0.9, 14.96, 14.61], [0.57, 12.49, 14.61], [1.99, 10.02, 14.64], [3.5, 7.6, 14.64], [4.88, 5.04, 14.59], [-3.72, 14.41, 14.59], [-2.3, 11.94, 14.65], [-0.83, 9.48, 14.64], [0.61, 7.04, 14.6], [2.05, 4.51, 14.63], [-5.17, 11.34, 14.62], [-3.71, 8.9, 14.67], [-2.23, 6.43, 14.62], [-0.8, 3.97, 14.63], [0.6, 1.42, 14.65], [-7.31, 12.33, 16.9], [-5.86, 9.87, 16.96], [-4.4, 7.4, 16.97], [-2.93, 4.94, 16.92], [-1.51, 2.43, 16.93], [4.18, 3.51, 16.88], [-1.62, 13.45, 16.89], [-0.12, 11.01, 16.92], [1.33, 8.57, 16.93], [2.79, 6.08, 16.86], [-4.47, 12.84, 16.93], [-3.03, 10.41, 16.92], [-1.52, 7.95, 16.9], [-0.11, 5.5, 16.89], [1.3, 2.92, 16.87], [1.46, 13.59, 1.46], [-5.64, 12.27, 1.51], [6.23, 5.36, 1.36], [-0.77, 3.97, 1.37], [3.9, 9.45, 1.51], [-3.22, 8.11, 1.47], [-3.28, 13.6, 1.37], [3.98, 4.0, 1.29], [1.48, 5.32, 1.28], [1.53, 8.11, 1.36], [-0.93, 9.46, 1.34], [-0.81, 12.27, 1.35], [1.55, 12.26, 3.58], [-3.22, 9.44, 3.59], [6.32, 3.98, 3.49], [1.54, 1.23, 3.58], [3.94, 8.11, 3.58], [-0.89, 5.33, 3.53], [-3.24, 12.27, 3.6], [-0.92, 13.6, 3.47], [1.55, 4.0, 3.48], [3.86, 5.32, 3.48], [-0.85, 8.13, 3.48], [1.49, 9.43, 3.55], [-4.46, 7.38, 5.67], [-4.42, 10.06, 5.6], [-6.87, 11.52, 5.63], [0.22, 1.77, 5.57], [-2.08, 3.29, 5.74], [-1.98, 6.04, 5.77], [-2.09, 11.5, 5.7], [-2.08, 14.25, 5.63], [2.82, 3.45, 5.54], [2.74, 6.11, 5.61], [0.32, 7.51, 5.53], [0.37, 10.21, 5.65], [2.72, 10.26, 7.8], [-2.01, 7.35, 8.03], [0.28, 14.32, 7.68], [-4.38, 13.34, 8.39], [5.07, 6.07, 7.84], [0.18, 4.07, 8.41], [0.34, 11.55, 7.8], [1.55, 2.57, 7.25], [5.09, 3.2, 7.66], [0.23, 6.25, 7.51], [2.57, 7.36, 7.83], [-2.05, 6.36, 10.37], [-3.5, 8.64, 10.4], [-5.65, 9.61, 9.61], [-5.68, 12.01, 10.22], [6.06, 5.24, 10.09], [-1.08, 3.92, 10.37], [-0.62, 9.46, 10.22], [-0.64, 12.37, 10.1], [-3.17, 13.88, 10.29], [3.97, 3.88, 9.58], [1.87, 4.77, 10.51], [2.62, 8.77, 9.83], [-4.26, 11.22, 7.63], [-1.87, 10.21, 7.91]]}, "notes_on_the_results": {"doubts": ["For the Si interstitial, at the interface: the host can rebuild around it into a structure that is 1.16 eV lower in r²SCAN, at the relaxations' settings. That was set aside, so its forms here are only metastable, and a route through rebuilt ones might have a lower top.", "For the Si interstitial, at the interface: its highest hop along [110] moves 4 atoms at once, by 6.6 Å in all, in a cell only 8.2 Å wide, so its barrier may depend on that width.", "For the Si interstitial, at the interface: its highest hop along the normal to [110] moves 4 atoms at once, by 6.6 Å in all, in a cell only 8.2 Å wide, so its barrier may depend on that width."]}, "run_times": ["search for forms and paths on the learned potential PET-MAD, 2 runs (169 atoms): 1,601 to 6,133 s each on 16 vCPUs (AMD EPYC).", "r²SCAN relaxations of forms, paths and saddles in the DFT code, 40 runs (97 to 169 atoms): 151 to 8,833 s each on 8 vCPUs (AMD EPYC, Intel Xeon).", "search for forms and paths on the learned potential PET-MAD, 13 runs (97 to 169 atoms): 4 to 1,745 s each on 8 vCPUs (AMD EPYC, Intel Xeon).", "r²SCAN single point, with a search for lower electronic states, in the DFT code, 7 runs (169 atoms): 45 to 59 s each on one H100.", "r²SCAN single point, with a search for lower electronic states, in the DFT code, 8 runs (169 atoms): 796 to 2,326 s each on 16 vCPUs (AMD EPYC, AMD EPYC 9755, Intel Xeon, Intel Xeon 6975P-C).", "PBEsol stresses of the perfect crystal, for its lattice, in the DFT code (6 atoms): 76 s on 16 vCPUs (AMD EPYC).", "PBEsol single point, with a search for lower electronic states, in the DFT code, 4 runs (169 atoms): 23 s each on one H100.", "RPBE stresses of the perfect crystal, for its lattice, in the DFT code (6 atoms): 59 s on 16 vCPUs (AMD EPYC).", "RPBE single point, with a search for lower electronic states, in the DFT code, 4 runs (169 atoms): 22 to 28 s each on one H100.", "r²SCAN single point, with a search for lower electronic states, in the DFT code (168 atoms): 42 s on one H200.", "PBEsol single point, with a search for lower electronic states, in the DFT code (168 atoms): 21 s on one H200.", "RPBE single point, with a search for lower electronic states, in the DFT code (168 atoms): 23 s on one H200.", "r²SCAN single point, with a search for lower electronic states, in the DFT code, 5 runs (96 to 97 atoms): 278 to 361 s each on 8 vCPUs (AMD EPYC, Intel Xeon).", "PBEsol single point, with a search for lower electronic states, in the DFT code, 3 runs (96 to 97 atoms): 115 to 163 s each on 8 vCPUs (AMD EPYC).", "RPBE single point, with a search for lower electronic states, in the DFT code, 3 runs (96 to 97 atoms): 99 to 138 s each on 8 vCPUs (AMD EPYC)."]}